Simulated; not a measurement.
{"property": "how strain changes a point defect's energies", "host": "4H-SiC", "formula": "SiC", "defect": "As on a site of Si paired with B on a site of C", "symbol": "As_Si–B_C", "method": "Plane-wave PAW DFT, in a supercell of 400 sites with one k-point at Γ, Gaussian smearing of 0.01 eV and no symmetry, at 0 K and without vibrations, dispersion or spin–orbit coupling. Each charge starts from its own lowest site, structure and spin, which a search of many sites, rebonded shapes and random moves had found in r²SCAN and HSE06, without strain and with an older build. HSE06 relaxed the atoms to 0.005 eV/Å without strain, and to 0.01 at each strain of the series. DD-r²SCAN and r²SCAN each moved the atoms again, without strain. Each method has its own lattice and elastic constants, and its cutoff's middle is 390 eV in HSE06, 450 eV in DD-r²SCAN and 450 eV in r²SCAN. DD-r²SCAN is a dielectric-dependent global hybrid on r²SCAN, whose 15.1% of exact exchange is the inverse of r²SCAN's optical permittivity. G₀W₀ gives only the slope of the host's gap, on r²SCAN's orbitals and lattice and among 6×6×2 k-points. Each relaxed cell was searched for lower electronic states, with an open shell's net spin held. A strained one starts from the unstrained structure and magnetic order, so another form may come lower under strain. Dipoles come from the stress less the perfect supercell's, averaged over the defect's own symmetry. Charged formation energies have Kumagai and Oba's correction, with r²SCAN's static permittivity and its slope in the strain. Their dipoles take the band edge's own slope, in place of the program's estimated offset.", "known_error": "Against measurements, and as a share of their mean size, HSE06 missed the volumes of 12 dopants in Si, Ge, GaAs and diamond by 20% on average, the pressure shifts of 16 levels in Si, Ge, GaAs and InP by 19%, and the traceless dipoles of 6 defects in Si and diamond by 26%, with every clear sign right. Most of those levels' shifts are largely the band's own. No other host was checked, and so no oxide or nitride.", "definitions": "Strain and stress are positive in tension. The conventional cell's a lies along x and its b in the plane of x and y, and tensors are listed as xx, yy, zz, yz, xz and xy. The elastic dipole is minus the formation energy's slope in the strain, with the atoms' chemical potentials fixed. The relaxation volume is that energy's slope in the pressure, where 1 Å³ is 6.24 meV/GPa. It's the crystal's change of volume at a fixed number of sites. An atom's listed neighbours are only its nearest, and may leave out bonds that are over about a tenth longer. A charged defect's values depend on where its electrons go, and have the Fermi level tied to the valence band's top unless they name the conduction band. Where a strain splits either edge, dipoles and slopes take its mean, while the series takes the highest valence state and the lowest conduction one. Under biaxial strain the crystal is a film on the named plane with a free face, and under uniaxial stress a bar along the named direction with free sides, both by linear elasticity. Slopes are for the printed orientation under each equivalent plane or direction. The series takes at each sign the one that lowers the energy most, as if the defect could turn. Each charge is oriented and turned by itself, so the difference of two charges' printed slopes needn't be a level's. The values hold only for the printed form and its copies under the host's symmetry. Any form on an unlike site or along an unlike bond (basal instead of along c, or the reverse) wasn't strained, though it can lie close in energy and have slopes of the other sign.", "notes": [], "host_crystal": {"space_group": "P6_3mc", "a_b_c_Å": {"HSE06": [3.073, 3.073, 10.056], "DD-r²SCAN": [3.069, 3.069, 10.048], "r²SCAN": [3.078, 3.078, 10.077]}, "volume_per_atom_Å3": {"HSE06": 10.28, "DD-r²SCAN": 10.25, "r²SCAN": 10.33}, "bulk_modulus_GPa": {"HSE06": 233, "DD-r²SCAN": 235, "r²SCAN": 227}, "elastic_constants_in_HSE06_GPa": {"C11": 528, "C12": 115, "C13": 58, "C33": 577, "C44": 171, "C66": 207}, "band_gap_eV": {"HSE06": 3.15, "DD-r²SCAN": 3.51, "r²SCAN": 2.61}, "gap_under_pressure_meV_per_GPa": {"HSE06": 2.4, "DD-r²SCAN": 3.0, "r²SCAN": 2.2, "G₀W₀": 4.4}, "dipole_to_add_per_unit_charge_for_the_conduction_band_in_HSE06_eV": [-2.6, -2.6, 6.7, 0.0, 0.0, 0.0]}, "states": [{"charge": 1, "net_spin_μB": 1, "structure_in_HSE06": {"point_group_within_0.04_Å": "1", "in_words": "One As has 3 C at 1.92 Å and 1 B at 1.94 Å, and lies on a site of Si, which in the perfect crystal has 4 neighbours at a mean 1.88 Å. One B has 1 As at 1.94 Å and 3 Si at 1.94 to 2.01 Å, and lies on a site of C, which in the perfect crystal has 4 neighbours at a mean 1.88 Å. The largest moments, in μB, are 0.20 on B and 0.10 on Si.", "nearest_atoms_Å": ["As 0.01 0.02 -0.97", "B -0.01 -0.02 0.97", "C 0.01 -1.80 -1.60", "C -1.57 0.92 -1.60", "C 1.58 0.93 -1.60", "Si -1.61 -0.89 1.62", "Si 1.63 -0.87 1.63", "Si 0.02 1.88 1.64"]}, "Bader_charges_and_volumes_in_HSE06": "As +0.91 e and 12.4 Å³; B -1.60 e and 13.7 Å³; the perfect host's C -2.87 e and 16.3 Å³; the perfect host's Si +2.87 e and 4.3 Å³", "elastic_dipole_eV": {"HSE06": [13.2, 5.4, 9.4, -0.2, 0.0, 1.7], "DD-r²SCAN": [11.8, 7.0, 9.6, 0.0, 0.0, 4.1], "r²SCAN": [13.6, 5.6, 9.4, -0.3, 0.0, 1.4]}, "relaxation_volume_Å3": {"HSE06": 6.4, "DD-r²SCAN": 6.5, "r²SCAN": 6.7}, "relaxation_volume_with_the_Fermi_level_at_the_conduction_band_Å3": {"HSE06": 6.8, "DD-r²SCAN": 6.9, "r²SCAN": 7.1}, "slopes_of_the_formation_energy": {"meV_per_%_of_biaxial_strain": {"(0 0 1)": {"HSE06": -167, "DD-r²SCAN": -171, "r²SCAN": -176}}, "meV_per_%_of_strain_under_uniaxial_stress": {"[1 0 0]": {"HSE06": -113, "DD-r²SCAN": -97, "r²SCAN": -118}, "[1 1 0]": {"HSE06": -61, "DD-r²SCAN": -97, "r²SCAN": -61}, "[0 1 0]": {"HSE06": -25, "DD-r²SCAN": -11, "r²SCAN": -31}}}}, {"charge": 0, "net_spin_μB": 0, "structure_in_HSE06": {"point_group_within_0.1_Å": "m", "in_words": "One B has 1 As at 1.92 Å and 3 Si at 1.92 to 1.93 Å, and lies on a site of C, which in the perfect crystal has 4 neighbours at a mean 1.88 Å. One As has 1 B at 1.92 Å and 3 C at 1.93 to 1.95 Å, and lies on a site of Si, which in the perfect crystal has 4 neighbours at a mean 1.89 Å.", "nearest_atoms_Å": ["As 0.79 -0.45 0.32", "B -0.79 0.45 -0.32", "Si -0.76 2.26 0.34", "Si -2.34 -0.47 0.34", "Si -0.76 0.44 -2.25", "C 0.79 -2.28 -0.32", "C 2.37 0.45 -0.32", "C 0.79 -0.46 2.27"]}, "Bader_charges_and_volumes_in_HSE06": "B -1.88 e and 14.1 Å³; As +0.86 e and 12.6 Å³", "elastic_dipole_eV": {"HSE06": [9.4, 9.7, 9.8, 0.1, -0.3, 0.2], "DD-r²SCAN": [9.6, 9.9, 10.0, 0.1, -0.3, 0.2], "r²SCAN": [9.5, 9.8, 9.9, 0.2, -0.3, 0.3]}, "relaxation_volume_Å3": {"HSE06": 6.7, "DD-r²SCAN": 6.7, "r²SCAN": 6.9}, "slopes_of_the_formation_energy": {"meV_per_%_of_biaxial_strain": {"(0 0 1)": {"HSE06": -172, "DD-r²SCAN": -177, "r²SCAN": -175}}, "meV_per_%_of_strain_under_uniaxial_stress": {"[1 0 0], [0 1 0]": {"HSE06": -66, "DD-r²SCAN": -69, "r²SCAN": -68}, "[1 1 0]": {"HSE06": -71, "DD-r²SCAN": -74, "r²SCAN": -74}}}}], "levels": [{"transition": "(+1/0)", "notes": ["These charges' lowest forms are different centres, on unlike sites, along unlike axes or with their parts exchanged. So this level and its shifts hold only if the defect can move from one to the other.", "In r²SCAN it lies outside the gap."], "above_the_valence_band_eV": {"HSE06": 0.16, "DD-r²SCAN": 0.31, "r²SCAN": 0.0}, "growth_of_its_distance_from_the_valence_band_meV_per_GPa": {"HSE06": 1, "DD-r²SCAN": 2, "r²SCAN": 1}, "growth_of_its_distance_from_the_conduction_band_meV_per_GPa": {"HSE06": 1, "DD-r²SCAN": 2, "r²SCAN": 1}}], "agreement_of_the_methods": "Each of the defect's volumes and slopes has 3 methods. Of the 10 that aren't close to zero, they agree on every sign, and their range is a median 4% of the largest size.", "series_in_HSE06": {"hydrostatic_pressure": {"volume_change_%": [-1.5, 0.0, 1.5], "pressure_GPa": [3.6, 0.0, -3.38], "band_gap_eV": [3.154, 3.146, 3.137], "charge_+1": {"change_in_formation_energy_meV": [141, 0, -139], "the_same_at_the_conduction_band_meV": [149, 0, -148], "mean_distance_from_As_to_its_3_nearest_C_Å": [1.913, 1.922, 1.932], "mean_distance_from_B_to_its_1_nearest_As_Å": [1.925, 1.935, 1.945]}, "charge_0": {"change_in_formation_energy_meV": [146, 0, -144], "mean_distance_from_B_to_its_3_nearest_Si_Å": [1.915, 1.925, 1.935], "mean_distance_from_As_to_its_1_nearest_B_Å": [1.914, 1.924, 1.935]}, "(+1/0)_between_different_centres_above_the_valence_band_eV": [0.165, 0.16, 0.155]}, "biaxial_strain_on_(0 0 1)": {"strain_%": [-2.0, -1.0, 0.0, 1.0, 2.0], "stress_GPa": [-13.71, -6.58, 0.0, 6.06, 11.62], "volume_change_per_unit_strain": 1.8, "band_gap_eV": [2.986, 3.073, 3.146, 3.145, 3.042], "rise_of_the_valence_top_beyond_its_mean_slope_meV": [14, 3, 0, 62, 158], "charge_+1": {"change_in_formation_energy_meV": [342, 170, 0, -107, -183], "the_same_at_the_conduction_band_meV": [182, 97, 0, -108, -287], "mean_distance_from_As_to_its_3_nearest_C_Å": [1.893, 1.908, 1.922, 1.937, 1.953], "mean_distance_from_B_to_its_1_nearest_As_Å": [1.925, 1.93, 1.935, 1.939, 1.943]}, "charge_0": {"change_in_formation_energy_meV": [352, 174, 0, -170, -336], "mean_distance_from_B_to_its_3_nearest_Si_Å": [1.904, 1.915, 1.925, 1.936, 1.946], "mean_distance_from_As_to_its_1_nearest_B_Å": [1.895, 1.91, 1.924, 1.939, 1.955]}, "(+1/0)_between_different_centres_above_the_valence_band_eV": [0.17, 0.164, 0.16, 0.097, 0.007]}, "uniaxial_stress_along_[1 0 0]_unless_another_is_named": {"strain_%": [-1.0, 0.0, 1.0], "stress_GPa": [-5.12, 0.0, 4.87], "volume_change_per_unit_strain": 0.71, "band_gap_eV": [3.04, 3.146, 3.068], "rise_of_the_valence_top_beyond_its_mean_slope_meV": [55, 0, 50], "charge_+1": {"direction": ["[0 1 0]", null, "[1 0 0]"], "change_in_formation_energy_meV": [59, 0, -65], "the_same_at_the_conduction_band_meV": [-47, 0, -143], "mean_distance_from_As_to_its_3_nearest_C_Å": [1.916, 1.922, 1.928], "mean_distance_from_B_to_its_1_nearest_As_Å": [1.934, 1.935, 1.937]}, "charge_0": {"direction": ["[1 0 0]", null, "[1 1 0]"], "change_in_formation_energy_meV": [67, 0, -71], "mean_distance_from_B_to_its_3_nearest_Si_Å": [1.922, 1.925, 1.931], "mean_distance_from_As_to_its_1_nearest_B_Å": [1.917, 1.924, 1.926]}, "(+1/0)_between_different_centres_above_the_valence_band_eV": [0.167, 0.16, 0.154]}}, "run_times": ["HSE06 relaxation and search for lower states of the perfect supercell, in the DFT code (400 atoms): 36 s on one H200.", "HSE06 relaxation and search for lower states, in the DFT code, 2 runs (400 atoms): 38 to 44 s each on one H100.", "HSE06 relaxations and searches for lower states under strain of the perfect supercell, in the DFT code, 4 runs (400 atoms): 63 to 113 s each on one H200.", "HSE06 relaxations and searches for lower states under strain, in the DFT code, 2 runs (400 atoms): 276 to 281 s each on one H100.", "HSE06 relaxations and searches for lower states under strain of the perfect supercell, in the DFT code (400 atoms): 61 s on one H100.", "DD-r²SCAN relaxation and search for lower states of the perfect supercell, in the DFT code (400 atoms): 45 s on one H100.", "DD-r²SCAN relaxation and search for lower states, in the DFT code, 2 runs (400 atoms): 56 to 76 s each on one H100.", "r²SCAN relaxation and search for lower states of the perfect supercell, in the DFT code (400 atoms): 122 s on 16 vCPUs (AMD EPYC).", "r²SCAN relaxation and search for lower states, in the DFT code, 2 runs (400 atoms): 154 to 357 s each on 16 vCPUs (AMD EPYC, Intel Xeon)."]}